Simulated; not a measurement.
{"formula": "Ba3SrOs2O9", "space_group": "P-3m1", "property": "effective masses", "method": {"name": "r²SCAN without spin–orbit coupling or phonons, as the bare bands' conductivity masses, averaged over each edge's carriers at 300 K", "program": "The DFT code and BoltzTraP2 26.3.1", "known_error": "We have no test on magnets, whose masses depend strongly on the functional."}, "notes": ["A carrier's mass is the harmonic mean over directions.", "The distance to the next band is the least at one k-point, among the states within 0.1 eV of the edge.", "Spin–orbit coupling on its heavy atoms can change the masses markedly.", "The moments are held in their order, which a real crystal may have lost at 300 K. Another order, even of nearly the same energy, can halve or double a heavy mass.", "The remaining notes are on the crystal's structure and ground state.", "With spin–orbit coupling a gap in r²SCAN is usually too narrow, so it needn't be nearer the real one than the gap without.", "The magnetic orders were compared without spin–orbit coupling, which is strong on Os, and can change which is lowest.", "r²SCAN can choose the wrong magnetic order, or give one to a crystal that really has none."], "caution": "Some of these results are doubtful; see the notes after them.", "values": {"electron_mass_mₑ": 1.7, "electron_masses_by_direction_mₑ": {"in the ab plane": 1.5, "along c": 2.1}, "electron_density_of_states_mass_mₑ": 3.7, "effective_density_of_conduction_states_at_300_K_per_cm3": 1.8e+20, "conduction_bottom_at": "M", "distance_to_the_next_conduction_band_of_its_spin_eV": 0.21, "hole_mass_mₑ": 2.6, "hole_masses_by_direction_mₑ": {"in the ab plane": 2.0, "along c": 5.9}, "hole_density_of_states_mass_mₑ": 6.3, "effective_density_of_valence_states_at_300_K_per_cm3": 4e+20, "valence_top_at": "L", "distance_to_the_next_valence_band_of_its_spin_eV": 0.07}, "structure": {"cell": {"a": 5.896, "c": 7.352}, "sites": [["Ba", "1a", 0, 0, 0], ["Ba", "2d", "1/3", "2/3", 0.3246], ["Sr", "1b", 0, 0, 0.5], ["Os", "2d", "1/3", "2/3", 0.847], ["O", "3e", 0.5, 0, 0], ["O", "6i", 0.1818, 0.8182, 0.697]], "relaxed_in": "r²SCAN", "starting_structure": "a guess, made by putting other elements into another crystal's structure, and relaxing or resizing it with learned potentials"}, "ground_state": {"method": "r²SCAN", "program": "dft", "energy_above_hull_meV_per_atom": 0, "magnetic_order": "antiferromagnetic"}, "notes_on_the_results": {"notes": ["The gap of these bands, 1.17 eV, is well under HSE06's, 2.43, so their edges may be other states than the real ones, or have other shapes.", "The remaining notes are on the crystal's structure and ground state.", "Without a U, the gap in r²SCAN of a compound with moments on an open d shell can be several times too narrow."]}, "run_times": {"this_property": ["r²SCAN single point with band energies, 5 runs (15 atoms, 240 k-points, spin-polarised): from 20 s (bands at 259 k-points) to 54 s (bands at 320 k-points) on 16 vCPUs, summing to 3.1 min.", "BoltzTraP2, band interpolation and Boltzmann transport (15 atoms, 12 bands, 486 irreducible k-points): 8 s on 4 vCPUs (AMD EPYC).", "Together these used 50 vCPU-minutes."]}}